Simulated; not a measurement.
{"formula": "Ti3Mn4Si4", "space_group": "Immm", "property": "Bader charges", "method": {"name": "r²SCAN, with Bader's analysis of the density", "program": "our DFT code", "known_error": "In our tests on over 100 crystals, our DFT code's and VASP's mean charges of an element differed by 0.01 e in the median, and by about 0.3 e at most, in perchlorates, where our DFT code's match a calculation with all the electrons."}, "notes": ["Sites are numbered by element in the order of the structure's list, and are given only where an element's atoms differ by 0.05 e or more.", "A Bader charge is not an oxidation state: in a salt it's usually smaller, and in an alloy it also counts how the atoms share the space.", "Our own script averages the atoms' charges, and gives any maximum of the density on a bond between two like atoms of a non-metal or metalloid to those atoms.", "Electrons between the atoms, as in an electride, count as an atom's unless the density has a maximum there.", "The remaining notes are on the crystal's structure and ground state.", "r²SCAN can give a metal moments that are too large, or that the real one lacks, and can choose the wrong order."], "values": {"mean_charges_e": {"Ti": 1.38, "Mn": -0.02, "Si": -1.01}, "charges_of_unlike_sites_e": {"Ti1": 1.43, "Ti2": 1.35, "Si1": -1.16, "Si2": -0.86}, "mean_basin_volumes_Å3": {"Ti": 10.5, "Mn": 12.7, "Si": 17.3}}, "structure": {"cell": {"a": 3.57, "b": 6.74, "c": 12.589}, "sites": [["Ti", "2a", 0, 0, 0], ["Ti", "4j", 0.5, 0, 0.3784], ["Mn", "8l", 0, 0.3033, 0.3255], ["Si", "4h", 0, 0.185, 0.5], ["Si", "4i", 0, 0, 0.2259]], "relaxed_in": "r²SCAN", "starting_structure": "a guess, made by putting other elements into a known structure and scaling its cell"}, "ground_state": {"method": "r²SCAN", "program": "our DFT code", "energy_above_hull_meV_per_atom": 90, "magnetic_order": "antiferromagnetic"}, "run_times": {"this_property": ["Our DFT code, r²SCAN single point with Bader charges (22 atoms, 324 k-points, spin-polarised): 95 s on 16 vCPUs (AMD EPYC)."]}}